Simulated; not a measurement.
{"property": "segregation of a dopant, solute or vacancy to a planar fault", "host": "SiC", "host_structure": "4H", "fault": "triple Shockley stacking fault (5,3) on (0 0 0 1)", "guest": "Ga on a site of Si, at a charge of −1", "series": ["Guests on sites of Si at the triple Shockley stacking fault (5,3) on (0 0 0 1) in 4H-SiC"], "definition": "A segregation energy is that of the cell with the guest at a site, less that with it at the reference, 14.2 Å from the fault's middle. A negative one means that the fault binds the guest. The fault's numbers are Zhdanov's, counted towards the Si face. The cell has a uniform background of opposite charge, and no free carriers. The record is for this charge alone, which needn't be the stable one. The fault is polar: in r²SCAN an electron's potential energy steps by −0.251 eV across it, as the height rises towards the cation face. So a negative guest lies 0.251 eV higher anywhere below the fault, until free carriers screen the step. Its energies are shifted to count from the crystal on the other side, with the repeated cell's own field taken out. Every method takes r²SCAN's step, so they agree more than they otherwise would. The perfect crystal has two unlike sites, and the reference is the lower, which is hexagonal. Far from the fault the cubic one lies 0.056 eV higher in r²SCAN, and that much of such a site's energy isn't the fault's doing.", "method": "r²SCAN in VASP 6.6.1, with plane waves and PAW, in a fixed periodic cell of 288 sites, in which the faults lie 30 Å apart and the guest 10.7 Å from its images. The learned potential PET-MAD, which knows no charge, relaxed 24 starts, with the guest or its neighbours pushed off each site. r²SCAN relaxed every atom, from each ideal site, shaken and without symmetry. It took the PAW files C, Si and Ga_d, and our own optimiser moved the atoms. Any Bader charges are critic2's, on VASP's grid, and any moments are within the PAW spheres. The plane waves had a cutoff of 500 eV, with Gaussian smearing of 0.01 eV, and energies are taken to zero width. The k-mesh was 2×2×1, shifted off Γ. Each final structure was run with and without spin, unless it had closed shells and a gap of over 0.4 eV, and the lower state kept. HSE06 and PBEsol repeated the main sites as single points on r²SCAN's structures, at 500 and 500 eV. The structures were scaled by 1.001 for PBEsol, which brings the pure host to that functional's own volume. HSE06 began from r²SCAN's spin, at the one k-point (¼, ¼, ¼) and with a coarser grid for the orbitals, and its energies add r²SCAN's change from those to its own mesh and grid. There is no spin–orbit coupling, and no vibration or temperature. Neighbours are listed out to 2.30 Å, or to 1.22 times the nearest one's distance if that is more. The clean fault's and the perfect crystal's values are from smaller cells, with their own meshes and cutoffs. VASP's warning BRMIX is harmless where it comes from starting a charged cell with neutral atoms' densities.", "known_errors": "No segregation energy has been checked against a measurement. Wider or longer cells moved ten guests' energies by 0.003 eV (3%) on average, and at most by 0.019. A search with about three times the starts, and harder shakes, changed one of 32 cases drawn at random by over 0.01 eV: an interstitial H, by 0.08. None of those guests had a lone pair. Any checks and tests that are quoted were made in another program, our DFT code, on like cells. On 33 cases in semiconductors, the two programs' segregation energies differed on average by 0.005 eV (2%) in r²SCAN and 0.004 (2%) in HSE06, and at most by 0.04 of 1.5 eV.", "segregation_energy_on_the_site_nearest_the_fault's_middle_eV": {"r2SCAN": 0.139, "HSE06": 0.139, "PBEsol": 0.141}, "agreement": "The methods agree on the sign. They span 0.002, or 1% of their mean size.", "lowest_site_near_the_fault": {"height_ang": 1.57, "segregation_energy_eV": {"r2SCAN": 0.065, "HSE06": 0.063, "PBEsol": 0.066}}, "sites": [{"height_ang": -0.95, "segregation_energy_eV": {"r2SCAN": 0.139, "HSE06": 0.139, "PBEsol": 0.141}, "r2SCAN": {"without_the_guest": {"stacking": "cubic", "neighbours_ang": "4 C at 1.884"}, "neighbours_ang": "3 C at 1.993, 1 C at 2.004", "move_off_the_site_ang": 0.0, "bader_charge_e": 1.3, "gap_on_a_mesh_that_misses_the_band_edges_eV": 2.31}}, {"height_ang": 1.57, "segregation_energy_eV": {"r2SCAN": 0.065, "HSE06": 0.063, "PBEsol": 0.066}, "r2SCAN": {"without_the_guest": {"stacking": "hexagonal", "neighbours_ang": "3 C at 1.885, 1 C at 1.893"}, "neighbours_ang": "3 C at 1.995, 1 C at 2.005", "move_off_the_site_ang": 0.0, "bader_charge_e": 1.3, "gap_on_a_mesh_that_misses_the_band_edges_eV": 2.23}}, {"height_ang": -3.46, "segregation_energy_eV": {"r2SCAN": 0.206}, "r2SCAN": {"without_the_guest": {"stacking": "cubic", "neighbours_ang": "3 C at 1.883, 1 C at 1.888"}, "neighbours_ang": "3 C at 1.993, 1 C at 2.003", "move_off_the_site_ang": 0.0, "bader_charge_e": 1.3, "gap_on_a_mesh_that_misses_the_band_edges_eV": 2.25}}, {"height_ang": 4.09, "segregation_energy_eV": {"r2SCAN": 0.122}, "r2SCAN": {"without_the_guest": {"stacking": "cubic", "neighbours_ang": "4 C at 1.884"}, "neighbours_ang": "4 C at 1.997", "move_off_the_site_ang": 0.01, "bader_charge_e": 1.3, "gap_on_a_mesh_that_misses_the_band_edges_eV": 2.1}}, {"height_ang": -13.53, "segregation_energy_eV": {"r2SCAN": 0.307}, "r2SCAN": {"without_the_guest": {"stacking": "cubic", "neighbours_ang": "4 C at 1.884"}, "neighbours_ang": "4 C at 1.997", "move_off_the_site_ang": 0.01, "bader_charge_e": 1.3, "gap_on_a_mesh_that_misses_the_band_edges_eV": 1.93}}, {"height_ang": 14.15, "role": "the reference", "stands_at_eV": 0.0, "r2SCAN": {"without_the_guest": {"stacking": "hexagonal", "neighbours_ang": "3 C at 1.885, 1 C at 1.892"}, "neighbours_ang": "3 C at 1.995, 1 C at 2.004", "move_off_the_site_ang": 0.0, "bader_charge_e": 1.3, "gap_on_a_mesh_that_misses_the_band_edges_eV": 1.92}}], "clean_fault_r2SCAN": {"energy_mJ_per_m2": -3.8, "expansion_along_the_normal_ang": -0.014, "volume_for_each_site_ang3": 10.31}, "perfect_crystal_r2SCAN": {"space_group": "P6_3mc (186)", "unstrained_cell_to_which_the_indices_refer": {"a_ang": 3.076, "b_ang": 3.076, "c_ang": 10.071, "alpha": 90.0, "beta": 90.0, "gamma": 120.0}, "bulk_modulus_at_fixed_shape_and_sites_GPa": 228, "unstrained_gap_on_its_own_denser_mesh_eV": 2.61}, "structures_r2SCAN": {"about": "The atoms are those nearest the guest, in Å from it, with z along the fault's normal.", "cell_ang": [[9.228, -5.328, 0.0], [0.0, 10.655, 0.0], [-1.538, -0.888, 30.199]], "at_a_height_of_-0.95_ang": ["Ga 0.000 0.000 0.000", "C -1.628 -0.940 -0.662", "C 0.001 1.880 -0.661", "C 1.628 -0.940 -0.662", "C 0.000 0.000 2.004", "Si -1.550 -0.895 -2.504", "Si 0.001 1.792 -2.504", "Si -3.079 -0.014 -0.008", "Si 1.552 -0.895 -2.504", "Si 3.080 -0.014 -0.008", "Si -1.552 -2.660 -0.008", "Si 1.553 -2.660 -0.008", "Si -1.527 2.675 -0.008", "Si 1.528 2.675 -0.008", "Si -1.530 0.884 2.530", "Si 0.000 -1.767 2.530", "Si 1.530 0.884 2.530"], "at_the_reference": ["Ga 0.000 0.000 0.000", "C -1.628 -0.940 -0.670", "C 1.627 -0.940 -0.670", "C 0.000 1.879 -0.670", "C 0.000 0.000 2.004", "Si 1.526 2.675 -0.013", "Si 3.079 -0.016 -0.012", "Si -1.554 -2.659 -0.012", "Si 1.553 -2.659 -0.013", "Si -3.080 -0.016 -0.013", "Si -1.526 2.675 -0.013", "Si -1.530 -0.883 2.526", "Si 1.530 -0.883 2.526", "Si 0.000 1.767 2.526", "Si 1.550 -0.896 -2.512", "Si -1.551 -0.896 -2.512", "Si -0.001 1.790 -2.512"]}, "run_times": ["r²SCAN relaxation of the perfect crystal, in VASP (8 atoms): 614 s on 16 vCPUs (AMD EPYC).", "r²SCAN relaxation of a fault, with single points of it and of the perfect crystal, in VASP, 2 runs (24 to 48 atoms): 585 to 2,014 s each on 32 vCPUs (AMD EPYC, Intel Xeon).", "a search of a guest's sites and forms on the learned potential PET-MAD (288 atoms): 163 s on 16 vCPUs (AMD EPYC).", "r²SCAN runs of the wide cell without a guest, in VASP, 2 runs (288 atoms): 896 to 6,563 s each on 32 vCPUs (AMD EPYC).", "r²SCAN relaxation and single point of a guest at one site, in VASP, 6 runs (288 atoms): 4,495 to 8,235 s each on 32 vCPUs (AMD EPYC, Intel Xeon).", "HSE06 single points on r²SCAN's structures, in VASP, 3 runs (288 atoms): 2,732 to 5,154 s each on 32 vCPUs (AMD EPYC).", "PBEsol search for the perfect crystal's volume, in VASP (8 atoms): 41 s on 16 vCPUs (AMD EPYC).", "PBEsol single points on r²SCAN's structures, in VASP, 3 runs (288 atoms): 372 to 461 s each on 32 vCPUs (AMD EPYC, Intel Xeon)."]}